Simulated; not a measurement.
{"material": "Pm-3m SrTiO₃(100) on F-43m TmNiSb(100)", "family": "junctions of semiconductors and insulators", "design": {"substrate": "TmNiSb", "film": "SrTiO3", "fit": 1}, "method": "One abrupt interface between two stoichiometric slabs in vacuum, at 0 K, with the film strained to the substrate. Indices are on the axes of each space group's standard setting. Each crystal was relaxed beforehand in r²SCAN+rVV10 in VASP. The learned potential PET-MAD ranked its faces and endings, and with D3 chose the arrangement, and but for magnetic metals and some other magnets set the film's thinning and inner displacements and each slab's far face, which DFT holds as they are. r²SCAN+rVV10 in our DFT code (PAW, 480 eV, dipole correction) relaxed up to 6 Å on each side of the interface, and the same atoms of each slab alone, for up to three pairs of endings. The values are those of the pair with the highest work of separation less the cost of its two cuts, which is the potential's less what the bare slabs gain in DFT. Band edges are those of the unstrained bulk crystals in HSE06, plus any spin–orbit shift from r²SCAN in VASP, lined up by the atoms' potentials in each slab's middle, and followed to the interface along any field there.", "check_against_measurements": {"summary": "The valence offsets were compared with published measurements on 103 pairs, whatever face was measured, and the conduction offsets on 40, many of them derived from measured gaps. They were 0.91 and 0.93 eV off (root mean square). Half of the valence offsets were within 0.38 eV, but 19 missed by over 1 eV, and the worst by 3.9 eV. Sorted afterwards, those with a face that is said to be made neutral by a partly filled plane, or with a warning of a field, did no better than predicting no change, and those with a gap of over 6 eV were about 1.2 eV off. The work and the dipole are unchecked. About a fifth of the library was added after this comparison: most of its magnets, ordered alloys and semimetals, every crystal of over 24 atoms, and those with Pr, Nd or a noble gas.", "properties": {"valence offset": {"bar": "missed, with a mean error in a change of 0.92 eV, against a bar of 0.35 and 1.76 for predicting no change", "least_change_taken_as_resolved": "0.95 eV"}, "conduction offset": {"bar": "missed, with a mean error in a change of 0.70 eV, against a bar of 0.35 and 1.42 for predicting no change", "least_change_taken_as_resolved": "0.95 eV"}}}, "known_limit": "Where our DFT code holds a lanthanide's 4f shell in the core, it uses pslibrary's PAW files with an added f projector. That projector was set by agreement with VASP, so a repeat in VASP isn't wholly independent.", "warnings": ["The 4f electrons of Tm are held in the core, as for a trivalent atom, by pslibrary's PAW files with an added f projector that was set by agreement with VASP.", "Nothing tests how far the two crystals would react in time, or whether this interface could be grown. Other faces, endings or oxygen contents can give very different values."], "caution": "Some of these results are doubtful; see the notes after them.", "substrate": {"formula": "TmNiSb", "space_group": "F-43m", "lattice_lengths_A": [6.233, 6.233, 6.233], "face": "(100)", "cells_in_the_ending": 2, "outer_planes_before_relaxing": "Ni, Tm₂Sb₂ at 1.6 Å", "on_the_relaxed_bare_face": "each element's outermost atom lies at a depth of 0.0 Å for Ni, 1.1 Å for Sb and 1.2 Å for Tm", "hse06_gap_eV": 0.38, "r2scan_rvv10_gap_without_spin_orbit_coupling_eV": 0.36, "spin_orbit_coupling_included": true, "bare_ionisation_energy_eV": 3.87, "bare_electron_affinity_eV": 3.48}, "film": {"formula": "SrTiO3", "space_group": "Pm-3m", "lattice_lengths_A": [3.902, 3.902, 3.902], "face": "(100)", "cells_in_the_ending": 1, "outer_planes_before_relaxing": "TiO₂, SrO at 2.0 Å", "on_the_relaxed_bare_face": "each element's outermost atom lies at a depth of 0.0 Å for O, 0.1 Å for Ti and 1.8 Å for Sr", "note": "The lattice lengths are the unstrained crystal's, and the bare levels the strained film's.", "hse06_gap_eV": 3.34, "r2scan_rvv10_gap_without_spin_orbit_coupling_eV": 2.27, "spin_orbit_coupling_included": true, "bare_ionisation_energy_eV": 7.13, "bare_electron_affinity_eV": 3.8}, "fit": "5 cells of SrTiO₃(100) on 4 of TmNiSb(100), with [02-1] along [01-1], in 77.7 Å² and 221 atoms; the film is strained by +1.0% and +1.0% in the plane and −0.4% along its normal", "values": {"valence_offset_eV": -3.29, "conduction_offset_eV": -0.33, "work_of_separation_J_per_m2": 1.74, "shortest_distance_across_A": 1.82, "interface_dipole_eV": -0.02, "alignment": "staggered (type II), with the lower conduction edge in SrTiO₃ and the higher valence edge in TmNiSb"}, "standard_errors": {"valence_offset_eV": 0.2, "conduction_offset_eV": 0.2, "interface_dipole_eV": 0.2}, "definitions": {"valence_offset_eV": "The film's valence edge less the substrate's.", "conduction_offset_eV": "The film's conduction edge less the substrate's.", "work_of_separation_J_per_m2": "The energy to part the interface into two relaxed slabs, with the film still strained.", "shortest_distance_across_A": "The shortest distance between an atom of the substrate and one of the film.", "interface_dipole_eV": "How far joining raises the film's levels against the substrate's, from where a common vacuum level puts them.", "standard_errors": "Rough allowances for tied endings, a field in a slab, charge in r²SCAN's bands or a semimetal's gap on the k-mesh. They aren't statistical, and leave out the method's own error."}, "search": ["the learned potential PET-MAD, with D3's dispersion, relaxed 32 placings of 2 pairs of endings, and has a work of separation of 1.70 J/m² for this one", "TmNiSb(100) is made neutral by a partly filled outer plane, and ends, before relaxing and in 2 cells of its face, in Ni, Tm₂Sb₂ at 1.6 Å", "SrTiO₃ ends, before relaxing and in one cell of its face, in TiO₂, SrO at 2.0 Å", "the potential has no spin, and was given Y in place of Tm"], "other_endings": ["in the same DFT with SrTiO₃ ending in SrO, TiO₂ at 2.0 Å, which ranks 0.74 J/m² behind: valence offset −2.99 eV, conduction offset −0.04 eV, dipole −2.25 eV and work of separation 1.00 J/m², with a bare ionisation energy of 4.62 eV for SrTiO₃ and O–Ni nearest across (its joined cell's furthest atom, of Tm, moved 0.70 Å; less sure, for charge in r²SCAN's own bands)"], "bonding": "shortest distance across 1.82 Å (O–Ni, the film's atom first); contacts within 1.17 times their covalent radii and 0.7 Å of both atoms' shortest: O–Ni 2.6 per nm² at 1.82–1.87 Å, O–Tm 5.1 per nm² at 2.22–2.27 Å, Ti–Sb 2.6 per nm² at 3.11–3.12 Å", "structure": {"cell_A": [[0.0, 8.815, 0.0], [-8.815, 0.0, 0.0], [0.0, 0.0, 57.6]], "symbols": "Ni Tm Sb Tm Sb Ni Ni Tm Sb Tm Sb Ni Ni Tm Sb Tm Sb Ni Ni Tm Sb Tm Sb Ni Ni Tm Sb Tm Sb Ni Ni Tm Sb Tm Sb Ni Ni Tm Sb Tm Sb Ni Ni Tm Sb Tm Sb Ni Ni Tm Sb Tm Sb Ni Ni Tm Sb Tm Sb Ni Ni Tm Sb Tm Sb Ni Ni Tm Sb Tm Sb Ni Ni Tm Sb Tm Sb Ni Ni Tm Sb Tm Sb Ni Ni Tm Sb Tm Sb Ni Ni Tm Sb Tm Sb Ni Sr O Ti O O Sr O Ti O O Sr O Ti O O Sr O Ti O O Sr O Ti O O Sr O Ti O O Sr O Ti O O Sr O Ti O O Sr O Ti O O Sr O Ti O O Sr O Ti O O Sr O Ti O O Sr O Ti O O Sr O Ti O O Sr O Ti O O Sr O Ti O O Sr O Ti O O Sr O Ti O O Sr O Ti O O Sr O Ti O O Sr O Ti O O Sr O Ti O O Sr O Ti O O Sr O Ti O O Sr O Ti O O", "substrate_atoms": 96, "positions_from_the_learned_potential_A": [[-8.81, 6.61, 7.01], [-6.7, 2.21, 8.23], [-0.0, 4.42, 8.2], [-2.12, 2.21, 8.23], [-4.41, 4.4, 8.2], [-2.2, 4.41, 9.82], [-6.61, 4.41, 9.82], [-0.0, 8.81, 11.39], [-2.2, 2.2, 11.39], [-0.0, 4.41, 11.39], [-6.62, 2.2, 11.39], [-8.82, 6.61, 12.98], [-8.82, 2.2, 12.98], [-2.2, 6.61, 14.54], [-8.82, 4.41, 14.54], [-2.2, 2.2, 14.54], [-4.41, 4.41, 14.54], [-2.2, 4.41, 16.1], [-6.61, 4.41, 16.1], [-4.41, 4.41, 17.65], [-2.2, 2.2, 17.65], [0.0, 4.41, 17.65], [-6.61, 2.2, 17.65], [0.0, 6.61, 19.21], [-8.82, 2.2, 19.21], [-6.61, 2.2, 20.77], [-0.0, 4.41, 20.77], [-2.2, 2.2, 20.77], [-0.0, 0.0, 20.77], [-2.2, 4.41, 22.33], [-6.61, 4.41, 22.33], [-4.41, 4.41, 23.89], [-2.2, 2.2, 23.89], [0.0, 4.41, 23.89], [-2.2, 6.61, 23.89], [-0.0, 6.61, 25.45], [-0.0, 2.2, 25.45], [-2.22, 6.62, 27.0], [-0.0, 4.42, 27.1], [-2.2, 2.2, 27.02], [-0.0, 8.79, 27.1], [-2.19, 4.41, 28.62], [-6.59, 4.38, 28.65], [-0.18, 8.58, 30.46], [-2.08, 2.3, 30.12], [-8.65, 4.64, 30.46], [-6.73, 2.1, 30.12], [-8.81, 2.2, 31.55], [-4.41, 2.21, 7.01], [-2.29, 6.62, 8.23], [-4.41, 0.01, 8.2], [-6.53, 6.61, 8.23], [-0.0, 8.81, 8.2], [-6.61, 0.0, 9.82], [-2.2, 0.0, 9.82], [-4.41, 4.4, 11.39], [-6.61, 6.61, 11.39], [-4.41, 0.01, 11.39], [-2.21, 6.61, 11.39], [-4.41, 2.2, 12.98], [-4.41, 6.61, 12.98], [-6.61, 2.2, 14.54], [-4.41, 8.82, 14.54], [-6.61, 6.61, 14.54], [-8.82, 8.82, 14.54], [-6.61, 0.0, 16.1], [-2.2, 8.82, 16.1], [-8.82, 8.82, 17.65], [-6.61, 6.61, 17.65], [-4.41, 0.0, 17.65], [-2.2, 6.61, 17.65], [-4.41, 2.2, 19.21], [-4.41, 6.61, 19.21], [-2.2, 6.61, 20.77], [-4.41, 0.0, 20.77], [-6.61, 6.61, 20.77], [-4.41, 4.41, 20.77], [-6.61, 8.82, 22.33], [-2.2, 0.0, 22.33], [0.0, 0.0, 23.89], [-6.61, 6.61, 23.89], [-4.41, 0.0, 23.89], [-6.61, 2.2, 23.89], [-4.41, 2.2, 25.45], [-4.41, 6.61, 25.45], [-6.62, 2.2, 27.02], [-4.42, 0.02, 27.09], [-6.6, 6.6, 27.0], [-4.4, 4.38, 27.1], [-6.63, 8.81, 28.63], [-2.23, 0.02, 28.64], [-4.49, 4.2, 30.51], [-6.46, 6.65, 30.05], [-4.33, 0.2, 30.5], [-2.36, 6.56, 30.05], [-4.41, 6.6, 31.55], [-3.51, 4.83, 50.36], [-0.89, 3.93, 50.59], [-0.87, 3.95, 48.71], [-1.77, 5.7, 48.66], [-2.65, 3.06, 48.66], [-3.52, 4.83, 46.66], [-0.89, 3.94, 46.7], [-0.88, 3.94, 44.78], [-1.77, 5.7, 44.78], [-2.65, 3.06, 44.78], [-3.53, 4.82, 42.84], [-0.88, 3.94, 42.84], [-0.88, 3.94, 40.89], [-1.77, 5.7, 40.89], [-2.65, 3.06, 40.89], [-3.53, 4.82, 38.95], [-0.88, 3.94, 38.95], [-0.9, 3.94, 37.07], [-1.79, 5.72, 36.96], [-2.63, 3.06, 36.97], [-3.62, 4.86, 35.07], [-0.66, 4.02, 35.12], [-1.02, 3.87, 33.33], [-1.71, 5.69, 33.31], [-2.63, 3.08, 33.43], [-8.8, 6.6, 50.36], [-6.18, 5.7, 50.59], [-6.16, 5.72, 48.71], [-7.05, 7.47, 48.66], [-7.94, 4.82, 48.66], [-8.81, 6.59, 46.66], [-6.18, 5.7, 46.7], [-6.17, 5.7, 44.78], [-7.06, 7.47, 44.78], [-7.94, 4.82, 44.78], [-0.0, 6.59, 42.84], [-6.17, 5.7, 42.84], [-6.17, 5.7, 40.89], [-7.06, 7.47, 40.89], [-7.94, 4.82, 40.89], [-0.0, 6.59, 38.95], [-6.17, 5.7, 38.95], [-6.2, 5.69, 37.04], [-7.03, 7.45, 36.96], [-7.92, 4.84, 37.1], [-0.0, 6.58, 35.14], [-6.28, 5.46, 34.96], [-6.36, 5.79, 33.08], [-7.08, 7.48, 33.31], [-7.97, 4.83, 32.67], [-1.75, 1.31, 50.36], [-7.95, 0.41, 50.59], [-7.92, 0.43, 48.71], [-0.0, 2.18, 48.66], [-0.89, 8.35, 48.66], [-1.76, 1.3, 46.66], [-7.94, 0.41, 46.7], [-7.94, 0.41, 44.78], [-0.0, 2.18, 44.78], [-0.88, 8.35, 44.78], [-1.77, 1.3, 42.84], [-7.94, 0.41, 42.84], [-7.94, 0.41, 40.89], [-0.0, 2.18, 40.89], [-0.88, 8.35, 40.89], [-1.77, 1.3, 38.95], [-7.94, 0.41, 38.95], [-7.95, 0.41, 37.07], [-0.0, 2.18, 37.03], [-0.89, 8.33, 37.11], [-1.76, 1.3, 35.15], [-8.17, 0.33, 35.12], [-7.82, 0.47, 33.33], [-0.01, 2.17, 33.4], [-0.83, 8.35, 32.67], [-7.04, 3.07, 50.36], [-4.42, 2.17, 50.59], [-4.39, 2.19, 48.71], [-5.29, 3.94, 48.66], [-6.18, 1.29, 48.66], [-7.05, 3.06, 46.66], [-4.42, 2.17, 46.7], [-4.41, 2.18, 44.78], [-5.29, 3.94, 44.78], [-6.17, 1.3, 44.78], [-7.06, 3.06, 42.84], [-4.41, 2.18, 42.84], [-4.41, 2.18, 40.89], [-5.29, 3.94, 40.89], [-6.17, 1.3, 40.89], [-7.06, 3.06, 38.95], [-4.41, 2.18, 38.95], [-4.42, 2.18, 37.06], [-5.28, 3.93, 37.03], [-6.19, 1.29, 36.97], [-7.08, 3.06, 35.15], [-4.41, 2.18, 35.06], [-4.43, 2.19, 33.21], [-5.12, 3.85, 32.66], [-6.21, 1.3, 33.44], [-5.27, 8.36, 50.36], [-2.66, 7.46, 50.59], [-2.63, 7.48, 48.71], [-3.53, 0.41, 48.66], [-4.41, 6.58, 48.66], [-5.28, 8.35, 46.66], [-2.65, 7.46, 46.7], [-2.65, 7.47, 44.78], [-3.53, 0.41, 44.78], [-4.41, 6.59, 44.78], [-5.29, 8.35, 42.84], [-2.65, 7.47, 42.84], [-2.65, 7.47, 40.89], [-3.53, 0.41, 40.89], [-4.41, 6.59, 40.89], [-5.29, 8.35, 38.95], [-2.65, 7.47, 38.95], [-2.63, 7.48, 37.04], [-3.54, 0.42, 37.02], [-4.4, 6.59, 36.9], [-5.21, 8.31, 35.06], [-2.53, 7.71, 34.96], [-2.45, 7.35, 33.08], [-3.72, 0.55, 32.64], [-4.39, 6.6, 33.37]], "relaxed_positions_A": [[-8.81, 6.61, 7.01], [-6.7, 2.21, 8.23], [-0.0, 4.42, 8.2], [-2.12, 2.21, 8.23], [-4.41, 4.4, 8.2], [-2.2, 4.41, 9.82], [-6.61, 4.41, 9.82], [-0.0, 8.81, 11.39], [-2.2, 2.2, 11.39], [-0.0, 4.41, 11.39], [-6.62, 2.2, 11.39], [-8.82, 6.61, 12.98], [-8.82, 2.2, 12.98], [-2.2, 6.61, 14.54], [-8.82, 4.41, 14.54], [-2.2, 2.2, 14.54], [-4.41, 4.41, 14.54], [-2.2, 4.41, 16.1], [-6.61, 4.41, 16.1], [-4.41, 4.41, 17.65], [-2.2, 2.2, 17.65], [0.0, 4.41, 17.65], [-6.61, 2.2, 17.65], [0.0, 6.61, 19.21], [-8.82, 2.2, 19.21], [-6.61, 2.2, 20.77], [0.0, 4.41, 20.77], [-2.2, 2.2, 20.77], [0.0, 0.0, 20.77], [-2.2, 4.41, 22.33], [-6.61, 4.41, 22.33], [-4.41, 4.41, 23.89], [-2.2, 2.2, 23.89], [0.0, 4.41, 23.89], [-2.2, 6.61, 23.89], [0.0, 6.61, 25.45], [0.0, 2.2, 25.45], [-2.21, 6.63, 26.97], [-0.0, 4.42, 27.07], [-2.2, 2.2, 26.99], [0.0, 8.8, 27.07], [-2.21, 4.41, 28.57], [-6.6, 4.38, 28.6], [-0.2, 8.58, 30.4], [-2.08, 2.33, 30.05], [-8.63, 4.63, 30.4], [-6.73, 2.06, 30.05], [-8.81, 2.19, 31.45], [-4.41, 2.21, 7.01], [-2.29, 6.62, 8.23], [-4.41, 0.01, 8.2], [-6.53, 6.61, 8.23], [-0.0, 8.81, 8.2], [-6.61, 0.0, 9.82], [-2.2, 0.0, 9.82], [-4.41, 4.4, 11.39], [-6.61, 6.61, 11.39], [-4.41, 0.01, 11.39], [-2.21, 6.61, 11.39], [-4.41, 2.2, 12.98], [-4.41, 6.61, 12.98], [-6.61, 2.2, 14.54], [-4.41, 8.82, 14.54], [-6.61, 6.61, 14.54], [-8.82, 8.82, 14.54], [-6.61, 0.0, 16.1], [-2.2, 8.82, 16.1], [-8.82, 8.82, 17.65], [-6.61, 6.61, 17.65], [-4.41, 0.0, 17.65], [-2.2, 6.61, 17.65], [-4.41, 2.2, 19.21], [-4.41, 6.61, 19.21], [-2.2, 6.61, 20.77], [-4.41, 0.0, 20.77], [-6.61, 6.61, 20.77], [-4.41, 4.41, 20.77], [-6.61, 8.82, 22.33], [-2.2, 0.0, 22.33], [0.0, 0.0, 23.89], [-6.61, 6.61, 23.89], [-4.41, 0.0, 23.89], [-6.61, 2.2, 23.89], [-4.41, 2.2, 25.45], [-4.41, 6.61, 25.45], [-6.62, 2.2, 26.98], [-4.41, 0.02, 27.06], [-6.6, 6.59, 26.97], [-4.4, 4.39, 27.06], [-6.61, 8.8, 28.57], [-2.21, 0.02, 28.6], [-4.54, 4.2, 30.44], [-6.47, 6.66, 29.99], [-4.28, 0.2, 30.43], [-2.35, 6.56, 29.99], [-4.41, 6.6, 31.46], [-3.51, 4.84, 50.27], [-0.89, 3.94, 50.5], [-0.87, 3.96, 48.61], [-1.77, 5.71, 48.56], [-2.65, 3.06, 48.56], [-3.52, 4.83, 46.56], [-0.89, 3.94, 46.61], [-0.89, 3.95, 44.68], [-1.77, 5.71, 44.68], [-2.65, 3.06, 44.68], [-3.53, 4.83, 42.74], [-0.89, 3.95, 42.74], [-0.89, 3.95, 40.8], [-1.77, 5.71, 40.8], [-2.65, 3.06, 40.8], [-3.53, 4.83, 38.85], [-0.89, 3.95, 38.85], [-0.89, 3.95, 36.96], [-1.79, 5.73, 36.86], [-2.63, 3.07, 36.87], [-3.63, 4.84, 34.94], [-0.65, 4.03, 35.03], [-0.99, 3.89, 33.22], [-1.74, 5.71, 33.24], [-2.62, 3.08, 33.32], [-8.8, 6.6, 50.27], [-6.18, 5.7, 50.5], [-6.16, 5.72, 48.61], [-7.05, 7.47, 48.56], [-7.94, 4.83, 48.56], [-8.81, 6.59, 46.56], [-6.18, 5.71, 46.61], [-6.17, 5.71, 44.68], [-7.06, 7.47, 44.68], [-7.94, 4.83, 44.68], [-0.0, 6.59, 42.74], [-6.17, 5.71, 42.74], [-6.17, 5.71, 40.8], [-7.06, 7.47, 40.8], [-7.94, 4.83, 40.8], [-0.0, 6.59, 38.85], [-6.17, 5.71, 38.85], [-6.2, 5.7, 36.92], [-7.03, 7.45, 36.86], [-7.93, 4.85, 37.01], [-0.0, 6.59, 35.03], [-6.29, 5.45, 34.88], [-6.34, 5.8, 32.99], [-7.07, 7.47, 33.25], [-8.02, 4.82, 32.57], [-1.75, 1.31, 50.27], [-7.95, 0.41, 50.5], [-7.92, 0.43, 48.61], [-0.0, 2.18, 48.56], [-0.89, 8.35, 48.56], [-1.76, 1.31, 46.56], [-7.94, 0.42, 46.61], [-7.94, 0.42, 44.68], [-0.0, 2.18, 44.68], [-0.89, 8.35, 44.68], [-1.77, 1.3, 42.74], [-7.94, 0.42, 42.74], [-7.94, 0.42, 40.8], [-0.0, 2.18, 40.8], [-0.89, 8.35, 40.8], [-1.77, 1.3, 38.85], [-7.94, 0.42, 38.85], [-7.95, 0.42, 36.96], [-0.0, 2.18, 36.94], [-0.88, 8.33, 37.02], [-1.76, 1.32, 35.03], [-8.17, 0.34, 35.03], [-7.83, 0.46, 33.23], [-0.0, 2.18, 33.31], [-0.79, 8.37, 32.57], [-7.04, 3.08, 50.27], [-4.42, 2.18, 50.5], [-4.39, 2.2, 48.61], [-5.29, 3.95, 48.56], [-6.18, 1.3, 48.56], [-7.05, 3.07, 46.56], [-4.42, 2.18, 46.61], [-4.41, 2.18, 44.68], [-5.29, 3.95, 44.68], [-6.17, 1.3, 44.68], [-7.06, 3.06, 42.74], [-4.41, 2.18, 42.74], [-4.41, 2.18, 40.8], [-5.29, 3.95, 40.8], [-6.17, 1.3, 40.8], [-7.06, 3.06, 38.85], [-4.41, 2.18, 38.85], [-4.42, 2.18, 36.94], [-5.28, 3.93, 36.93], [-6.19, 1.3, 36.87], [-7.07, 3.04, 35.04], [-4.41, 2.19, 34.93], [-4.42, 2.19, 33.06], [-5.13, 3.91, 32.56], [-6.2, 1.3, 33.32], [-5.27, 8.37, 50.27], [-2.66, 7.46, 50.5], [-2.63, 7.48, 48.61], [-3.53, 0.42, 48.56], [-4.41, 6.59, 48.56], [-5.28, 8.36, 46.56], [-2.65, 7.47, 46.61], [-2.65, 7.47, 44.68], [-3.53, 0.42, 44.68], [-4.41, 6.59, 44.68], [-5.29, 8.35, 42.74], [-2.65, 7.47, 42.74], [-2.65, 7.47, 40.8], [-3.53, 0.42, 40.8], [-4.41, 6.59, 40.8], [-5.29, 8.35, 38.85], [-2.65, 7.47, 38.85], [-2.63, 7.48, 36.92], [-3.53, 0.44, 36.93], [-4.41, 6.59, 36.8], [-5.2, 8.34, 34.94], [-2.52, 7.73, 34.88], [-2.48, 7.37, 32.99], [-3.7, 0.49, 32.55], [-4.4, 6.6, 33.28]], "largest_force_eV_per_A": 0.035}, "notes_on_the_results": {"warnings": ["The slab of TmNiSb carries a field, by which its levels are put 0.19 eV higher at the interface than in its middle. The values are less sure for that.", "TmNiSb's bare levels, and so the dipole, are those of its partly filled plane, and may be far from a real surface's. So may the line-up, where the crystals hardly bond.", "The slab of SrTiO₃ carries a field, by which its levels are put 0.27 eV lower at the interface than in its middle. The values are less sure for that.", "In r²SCAN's narrower gaps the two crystals' bands overlap, so charge that passes between them may make the offsets too small."]}, "run_times": ["structure search with the learned potential PET-MAD and D3 (221 atoms): 418 s on 16 vCPUs (AMD EPYC).", "r²SCAN+rVV10 potentials and edges of a bulk crystal in our DFT code, 2 runs (3 to 5 atoms): 4 to 7 s each on 16 vCPUs (AMD EPYC).", "HSE06 band edges of a bulk crystal in our DFT code (3 atoms): 15 s on 16 vCPUs (AMD EPYC).", "HSE06 band edges of a bulk crystal in our DFT code (5 atoms): 5 s on 16 vCPUs (Intel Xeon).", "r²SCAN+rVV10 relaxation of a slab in our DFT code, 5 runs (96 to 221 atoms): 108 to 963 s each on 16 vCPUs (Intel Xeon).", "r²SCAN+rVV10 single point of a slab in our DFT code, 2 runs (221 atoms): 749 to 1,003 s each on 60 vCPUs (Intel Xeon).", "r²SCAN+rVV10 single point of a slab in our DFT code, 3 runs (96 to 125 atoms): 162 to 205 s each on 16 vCPUs (Intel Xeon)."]}